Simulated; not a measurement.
{"reaction": "Co(EtCp)2 + HCOOH → Co(EtCp)(HCOO) + EtCpH", "what": "Protolysis in the gas: the HCOO of HCOOH takes the place of EtCp on Co, and that leaves with its H.", "abbreviations": {"EtCpH": "1-ethylcyclopentadiene, C7H10", "EtCp": "ethylcyclopentadienyl, C7H9", "HCOO": "formate"}, "about": "One reaction of two uncharged molecules in the gas. The first is a precursor for atomic layer or chemical vapour deposition, a fragment of one or the product of its earlier exchanges, and the other a co-reactant, etchant, by-product or radical that it may meet. Such reactions run where doses overlap, and are only analogues of those on a surface. The reaction was listed by rule, so the same pair may react faster in another way, and its molecules may never have been made. Each is taken as a monomer, though some, such as BH3 and many of Al's, dimerise. Formulas show which atoms are joined, and no multiple bonds.", "method": {"program": "PySCF 2.15.1, in Gaussian basis sets with density fitting. Elements beyond Kr have scalar-relativistic core potentials, and lighter ones no relativity.", "search": "The learned potential OrbMol-v2 searched each molecule's shapes, conformers and spins. It sought the path from random guesses with the bonds half made, and by drawing the free molecules together, and followed each saddle down on both sides. Isomers of one complex are taken to interconvert freely.", "structures": "The lowest few forms of each molecule and the lowest path's saddles were relaxed in ωB97X-D3(BJ), in def2-TZVP with def2-SVP on C and H. So were that path's intermediates, and the reactants' complex and the deepest one where the potential binds them by over 34 kJ/mol, in one whole spin. That functional also gave the harmonic vibrations (by finite differences), the dipoles, the Mayer bond orders and the Hirshfeld charges, whose free atoms are spherical, spin-restricted Hartree–Fock ones.", "energies": "Single points on those structures in def2-TZVPD, with no counterpoise correction. ωB97M-V is the main method, and each molecule has the spin that is lowest in it. Open shells are unrestricted, and so is a singlet saddle, pair's complex or molecule with a partly filled d shell, where ωB97X-D3(BJ) finds that lower. Those states were tested for stability only in that functional, from which the others start. The d⁰ molecules of Cr, Ru and Os were tested too, unless a doubt says otherwise, but are taken as open shells only where all four functionals prefer that by 8 kJ/mol or more, since exact exchange favours it. Other singlet molecules are restricted and untested. r²SCAN has no exact exchange, and usually puts barriers too low. Spin–orbit coupling is left out, but for the levels of free O, OH and halogen atoms, which are from separate first-order PBE0 runs in our DFT code.", "thermal_terms": "Ideal gases at 1 bar, of rigid rotors with unscaled harmonic vibrations, each in one conformer. The entropy of modes under about 100 cm⁻¹ is damped by Grimme's formula. All the methods share these terms.", "rates": "Transition-state theory from the free reactants over each saddle, with Eckart's tunnelling. That is in series with their meeting, as hard spheres 5 Å across, and with the products' parting, by detailed balance with such a meeting (or for a single product, with its falling apart at kT/h). They're forward rates, in the limit of high pressure, with any complex in a steady state. An error of 10 kJ/mol changes one eightfold at 300 °C. The shared entropies' error can be tenfold too, and isn't in the spread."}, "known_errors": ["Against measurements on small molecules, ωB97M-V missed three of our five marks. Its reaction enthalpies are off by 7 kJ/mol on average (8%) in 27 cases with no transition metal, which passed, and by 20 (24%) in 14 with one, which missed. Its 16 rates of abstraction are off threefold on average, which passed. Its 12 other rates are off twentyfold, and their changes between like cases by 106%, which missed. The worst are its only two of transition metals: Ti(NMe2)4 with NH3 is ten million times too slow, for no known reason, and Fe(CO)4 with H2, which changes spin, 20,000 times too fast. Its 20 activation energies are off by 7 kJ/mol (42%), which missed. In that order CCSD(T), which lacks that Ti case, is off by 6%, 16%, elevenfold, eightfold and 21%. Four more cases have no calculated rate. Nearly all the rates are of silanes and germanes, and none is of Mo, W, Ru, Rh or Ir, nor of an exchange between centres, a silylation, an addition to an oxo or a transfer of O.", "In 47 random cases with a rate, most of them small, a separate search from other random starts gave one over ten times higher in 1 (2%), by 300,000 times, and over ten times lower in 2.", "DFT refines only the potential's lowest saddle for a stage, unless that fails. "], "molecules": {"Co(EtCp)2": {"spin": "doublet", "other_spins_over_it_kJ_mol": {"quartet": {"ωB97M-V": 13.8, "PW6B95-D3(BJ)": 22.4, "PBE0-D3(BJ)": 17.1, "r²SCAN-D4": 60.4}}, "reacting_bonds": ["Co–C 2.08 Å, order 0.49; summed over that group's 5 donor atoms, 2.16"], "charges_e": ["Co +0.11"], "dipole_D": 0.55, "symmetry_number": 2}, "HCOOH": {"spin": "singlet", "reacting_bonds": ["H–O 0.97 Å, order 0.95"], "dipole_D": 1.52, "symmetry_number": 1}, "Co(EtCp)(HCOO)": {"spin": "quartet", "other_spins_over_it_kJ_mol": {"doublet": {"ωB97M-V": 33.1, "PW6B95-D3(BJ)": 25.8, "PBE0-D3(BJ)": 33.6, "r²SCAN-D4": -4.1}}, "reacting_bonds": ["Co–O 2.07 Å, order 0.48; summed over that group's 2 donor atoms, 0.96"], "charges_e": ["Co +0.38"], "dipole_D": 1.07, "symmetry_number": 1}, "EtCpH": {"spin": "singlet", "reacting_bonds": ["H–C 1.11 Å, order 0.92"], "dipole_D": 0.76, "symmetry_number": 1}}, "reaction_enthalpy_at_298_K_kJ_mol": {"ωB97M-V": 15.2, "PW6B95-D3(BJ)": 28.8, "PBE0-D3(BJ)": 19.5, "r²SCAN-D4": 65.5, "range": "50.3 kJ/mol, 156% of their mean size", "signs": "agree"}, "of_which_zero_point_kJ_mol": -3.0, "reaction_entropy_at_298_K_J_mol_K": 49.9, "ωB97M-V_reaction_free_energy_at_1_bar_kJ_mol": {"100 °C": -2.8, "200 °C": -6.7, "300 °C": -10.4, "400 °C": -13.9}, "paths": [{"whole_spin": "doublet", "tries": 248, "path": "The lowest found. A lower one may exist.", "stages": [{"saddle_between": "the reactants' complex and the products' complex, by descents on the potential, whose saddle is like this one", "imaginary_mode_cm-1": "1511i", "enthalpy_over_the_free_reactants_at_298_K_kJ_mol": {"ωB97M-V": 79.3, "PW6B95-D3(BJ)": 86.4, "PBE0-D3(BJ)": 67.5, "r²SCAN-D4": 58.3, "range": "28.1 kJ/mol, 39% of their mean size", "signs": "agree"}, "of_which_zero_point_kJ_mol": -10.1, "entropy_at_298_K_J_mol_K": -159.0, "parting": ["Co–C 2.20 Å, order 0.42; summed over that group's 5 donor atoms, 0.96", "H–O 1.21 Å, order 0.46"], "forming": ["Co–O 1.96 Å, order 0.43; summed over that group's 2 donor atoms, 0.47", "H–C 1.44 Å, order 0.44"], "charge_on_the_first_reactants_atoms_e": 0.05, "spin_on_them": 0.98, "structure_Å": "Co 0.00 0.00 0.00; C 2.61 -0.64 -2.51; H 3.59 -1.02 -2.84; H 2.04 -0.36 -3.41; H 2.07 -1.46 -2.02; C 2.78 0.55 -1.57; H 3.42 0.27 -0.71; H 3.33 1.36 -2.08; C 1.49 1.11 -1.04; C 1.26 1.61 0.29; H 2.01 1.64 1.08; C -0.08 2.10 0.39; H -0.55 2.53 1.27; C -0.72 1.79 -0.83; H -1.77 1.94 -1.06; C 0.25 1.19 -1.72; H 0.04 0.84 -2.73; C -0.08 -5.66 1.64; H 0.73 -5.73 0.89; H 0.39 -5.60 2.63; H -0.66 -6.60 1.59; C -0.97 -4.45 1.38; H -1.80 -4.43 2.10; H -1.43 -4.55 0.38; C -0.23 -3.13 1.46; C 0.92 -2.78 0.66; H 1.66 -3.50 0.29; C 1.30 -1.43 1.05; H 2.27 -0.98 0.86; C 0.34 -0.97 1.98; H 0.40 -0.05 2.56; C -0.60 -2.03 2.21; H -1.49 -1.97 2.84; O -1.55 -1.03 -0.60; C -1.51 -2.01 -1.37; H -2.42 -2.24 -1.96; O -0.51 -2.77 -1.56; H 0.21 -2.68 -0.59"}], "lowest_complexes_found": [{"what": "the reactants' complex", "enthalpy_over_the_free_reactants_at_298_K_kJ_mol": {"ωB97M-V": -25.7, "PW6B95-D3(BJ)": -23.2, "PBE0-D3(BJ)": -26.2, "r²SCAN-D4": -27.4, "range": "4.2 kJ/mol, 16% of their mean size", "signs": "agree"}, "entropy_at_298_K_J_mol_K": -145.2, "parting": ["Co–C 2.08 Å, order 0.49; summed over that group's 5 donor atoms, 2.13", "H–O 0.98 Å, order 0.92"], "forming": ["Co–O 4.89 Å, order 0.00", "H–C 2.15 Å, order 0.04"], "charge_on_the_first_reactants_atoms_e": 0.05, "spin_on_them": 0.99}]}, {"whole_spin": "quartet", "tries": 224, "path": "The lowest found. A lower one may exist.", "stages": [{"saddle_between": "the reactants' complex and the products' complex, by descents on the potential, whose saddle is like this one", "imaginary_mode_cm-1": "1255i", "enthalpy_over_the_free_reactants_at_298_K_kJ_mol": {"ωB97M-V": 49.1, "PW6B95-D3(BJ)": 59.1, "PBE0-D3(BJ)": 33.0, "r²SCAN-D4": 66.4, "range": "33.4 kJ/mol, 64% of their mean size", "signs": "agree"}, "of_which_zero_point_kJ_mol": -14.3, "entropy_at_298_K_J_mol_K": -141.6, "parting": ["Co–C 2.25 Å, order 0.34; summed over that group's 5 donor atoms, 0.80", "H–O 1.26 Å, order 0.43"], "forming": ["Co–O 2.02 Å, order 0.38", "H–C 1.36 Å, order 0.47"], "charge_on_the_first_reactants_atoms_e": 0.1, "spin_on_them": 2.95, "structure_Å": "Co 0.00 0.00 0.00; C -2.61 1.34 -2.23; H -3.64 1.41 -2.60; H -2.64 1.41 -1.13; H -2.06 2.22 -2.60; C -1.95 0.04 -2.67; H -2.54 -0.82 -2.31; H -1.95 -0.02 -3.78; C -0.53 -0.13 -2.19; C 0.08 -1.36 -1.78; H -0.42 -2.33 -1.76; C 1.42 -1.10 -1.40; H 2.14 -1.83 -1.05; C 1.66 0.29 -1.58; H 2.59 0.81 -1.36; C 0.46 0.89 -2.05; H 0.32 1.95 -2.27; C -1.09 3.89 0.83; H -0.10 4.37 0.80; H -1.85 4.70 0.79; H -1.20 3.29 -0.08; C -1.27 3.04 2.09; H -1.17 3.67 2.99; H -2.30 2.64 2.12; C -0.30 1.89 2.20; C 0.78 1.62 1.36; H 1.16 2.28 0.58; C 1.45 0.41 1.85; H 2.37 -0.01 1.45; C 0.76 -0.03 2.97; H 1.01 -0.90 3.57; C -0.37 0.85 3.19; H -0.81 1.02 4.19; O -1.84 -0.70 0.48; C -2.66 -0.85 1.40; H -3.61 -1.36 1.15; O -2.55 -0.47 2.60; H -1.46 0.13 2.80"}]}], "rates": {"whole_spin": "quartet", "°C": [100, 200, 300, 400], "log10_rate_constant_cm3_per_molecule_and_s": {"ωB97M-V": [-20.4, -19.1, -18.3, -17.6], "PW6B95-D3(BJ)": [-21.8, -20.2, -19.2, -18.4], "PBE0-D3(BJ)": [-18.2, -17.4, -16.8, -16.4], "r²SCAN-D4": [-23.5, -21.5, -20.2, -19.3], "range": [5.3, 4.1, 3.4, 2.9]}, "ωB97M-V_log10_chance_per_collision": [-10.9, -9.7, -8.9, -8.3], "ωB97M-V_limited_at_300_°C_by": "a saddle", "ωB97M-V_tunnelling_factor_at_the_highest_saddle": [3.0, 1.9, 1.6, 1.4]}, "doubts": ["Some of these results are doubtful; see the notes after them."], "notes_on_the_results": {"doubts": ["Co(EtCp)(HCOO) is lower as a doublet in r²SCAN-D4 (4 kJ/mol), but every method's values are for the quartet.", "On the potential the doublet saddle's descent towards the reactants stops in a strained form, about 74 kJ/mol over them. The way between the two wasn't sought, so the barrier may be higher.", "The rate is the quartet path's, which the reactants in their lowest spins can reach only by a change of spin. That crossing wasn't calculated, and can make it far slower.", "The doublet path, which the reactants enter with no crossing, gives a log10 rate constant of -21.7 at 300 °C in ωB97M-V, which is what would remain if they never crossed on the way in."]}, "run_times": ["search over shapes, conformers and spins, with the learned potential OrbMol-v2 (33 atoms): 531 s on 16 vCPUs (AMD EPYC).", "ωB97X-D3(BJ) relaxations and vibrations, and single points in four functionals, in PySCF, 2 runs (21 to 33 atoms): 8,223 to 18,041 s each on 16 vCPUs (AMD EPYC).", "search over shapes, conformers and spins, with the learned potential OrbMol-v2, 3 runs (5 to 21 atoms): 21 to 194 s each on 4 vCPUs (AMD EPYC).", "ωB97X-D3(BJ) relaxations and vibrations, and single points in four functionals, in PySCF, 2 runs (5 to 17 atoms): 63 to 633 s each on 4 vCPUs (AMD EPYC).", "search for a reaction's path, with the learned potential OrbMol-v2, 4 runs (38 atoms): 2,298 to 4,629 s each on 16 vCPUs (AMD EPYC, Intel Xeon).", "ωB97X-D3(BJ) saddle search and vibrations, and single points in four functionals, in PySCF, 2 runs (38 atoms): 27,583 to 31,223 s each on 16 vCPUs (AMD EPYC).", "ωB97X-D3(BJ) relaxation of a complex, its vibrations, and single points in four functionals, in PySCF (38 atoms): 12,991 s on 16 vCPUs (AMD EPYC)."]}